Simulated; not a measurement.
{"formula": "Rb2PbIn2O6", "space_group": "C2/m", "property": "orbital make-up of the electronic states", "method": {"name": "r²SCAN, with Löwdin's projections of the states", "program": "our DFT code", "known_error": "In our tests on 61 crystals, our DFT code and VASP agreed within 0.05 eV on a centre and 1 point on a share nine times in ten, but another choice of orbitals often changes a share by 10 to 60% of itself, and typically moves a centre by 0.1 eV, or by 0.3 for an early metal's d and 0.7 for a metal's p."}, "notes": ["Our DFT code projects the states on free atoms' orbitals, made orthogonal by Löwdin's method, and our own script averages over energy, so counts and shares are approximate.", "A shell's centre is the mean energy of the middle 80% of its filled states, over all its element's atoms, and its marks are the means around their 10% and 90% points. Its count includes its share of the bonds, so a formally empty shell has one too.", "What a shell has below the lowest energy that is counted, as in the 2s bands of N, O and F, is left out, so its count can be short.", "Energies are from the valence-band top, and states are counted down to −12 eV, or −17 for Rb 4p, Pb 6s and In 5s. A shell may have gaps between its marks, so its centre is a mean and needn't be a level. Weight in a distant band can pull a mark far out, and the centre too.", "The shares of the highest filled and the lowest empty state are means over any states that are degenerate with them. Those within 0.3 eV can differ, since a flatter band nearby can outweigh that state.", "These states are calculated without spin–orbit coupling, which would split In 5p, Pb 6p and Rb 4p.", "The remaining notes are on the crystal's structure and ground state.", "The gap of an oxide of Zn, Cd, In or tetravalent Sn in r²SCAN is often half the real one."], "caution": "Some of these results are doubtful; see the notes after them.", "values": {"filled_shells": {"Rb 4p": {"electrons_per_atom": 5.9, "centre_eV": -9.39, "lower_mark_eV": -10.1, "upper_mark_eV": -8.9}, "Pb 6s": {"electrons_per_atom": 1.0, "centre_eV": -6.25, "lower_mark_eV": -6.3, "upper_mark_eV": -6.1}, "Pb 6p": {"electrons_per_atom": 0.9, "centre_eV": -2.62, "lower_mark_eV": -3.8, "upper_mark_eV": -1.4}, "In 5s": {"electrons_per_atom": 0.6, "centre_eV": -3.95, "lower_mark_eV": -4.5, "upper_mark_eV": -3.3}, "In 5p": {"electrons_per_atom": 0.7, "centre_eV": -2.27, "lower_mark_eV": -4.0, "upper_mark_eV": -1.0}, "O 2p": {"electrons_per_atom": 5.0, "centre_eV": -1.38, "lower_mark_eV": -3.8, "upper_mark_eV": -0.1}}, "shares_within_0.3_eV_of_the_valence_band_top_percent": {"O 2p": 95, "the rest": 4}, "shares_within_0.3_eV_of_the_conduction_band_bottom_percent": {"O 2p": 32, "Pb 6s": 14, "In 5s": 9, "the rest": 44}, "shares_of_the_highest_filled_state_percent": {"O 2p": 96, "the rest": 4}, "shares_of_the_lowest_empty_state_percent": {"O 2p": 28, "Pb 6s": 13, "In 5s": 9, "the rest": 50}}, "structure": {"cell": {"a": 5.737, "b": 9.922, "c": 6.868, "beta": 106.54}, "sites": [["Rb", "4g", 0, 0.1682, 0], ["Pb", "2c", 0, 0, 0.5], ["In", "4h", 0, 0.3345, 0.5], ["O", "4i", 0.2734, 0, 0.3314], ["O", "8j", 0.2226, 0.168, 0.6691]], "relaxed_in": "r²SCAN", "starting_structure": "a guess, made by putting other elements into another crystal's structure, and relaxing or resizing it with learned potentials"}, "ground_state": {"method": "r²SCAN", "program": "our DFT code", "energy_above_hull_meV_per_atom": 0, "magnetic_order": "none"}, "notes_on_the_results": {"notes": ["The highest energy at which Rb 4p holds most of the states is −8.78 eV, and the next band begins 2.40 eV above that.", "The rest of the states lies in shells that aren't named, such as most elements' outer s, or in no orbital, as between the atoms. At the conduction-band bottom it is so large that the named shells are a poor description. Most metals' empty p shells aren't projected on, so their neighbours' counts and shares take in part of that weight."]}, "run_times": {"this_property": ["Our DFT code, r²SCAN single point with density of states (11 atoms, 100 k-points, 1,296-point k-mesh for the density of states): 19 s on 16 vCPUs (AMD EPYC)."]}}